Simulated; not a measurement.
{"material": "PdSi", "structure_type": "MnP type", "space_group": "Pnma (62)", "method": "Plane-wave PAW DFT, on a perfect, fully ordered crystal. r²SCAN, PBEsol and RPBE each relaxed it at 0 K within its space group, and searched its primitive cell for a lower electronic or magnetic state. Each keeps its own lattice. The main method is r²SCAN, whose lattice and moments any further method takes, with no such search. Spin–orbit coupling is left out unless it's named. The values are thermal means at 295 K over the interpolated bands' Fermi surface, of both spins. ρλ is the resistivity times the mean free path if every state has the same path, and at equal specularity and reflection a lower one usually means that walls and grain boundaries cost less. Its mean is that of the mean conductivity. The ballistic conductance is per area of the named plane. Sheets are counted in the double-zone scheme where the space group sticks bands together. These values have no lab check of their own.", "conventional_cell_by_method": {"r²SCAN": {"a_A": 5.5839, "b_A": 3.4474, "c_A": 6.1344}, "PBEsol": {"a_A": 5.5593, "b_A": 3.436, "c_A": 6.0857}, "RPBE": {"a_A": 5.6773, "b_A": 3.4586, "c_A": 6.2463}}, "primitive_cell_in_r²SCAN": {"vectors_A": [[5.5839, 0.0, 0.0], [0.0, 3.4474, 0.0], [0.0, 0.0, 6.1344]], "fractional_sites": [["Si", 0.1759, 0.25, 0.5721], ["Si", 0.8241, 0.75, 0.4279], ["Si", 0.6759, 0.25, 0.9279], ["Si", 0.3241, 0.75, 0.0721], ["Pd", 0.003, 0.25, 0.1911], ["Pd", 0.997, 0.75, 0.8089], ["Pd", 0.503, 0.25, 0.3089], ["Pd", 0.497, 0.75, 0.6911]]}, "by_method": {"r²SCAN": {"rho_lambda_1e-16_ohm_m2": {"along a": 10.9, "along b": 15.3, "along c": 16.4, "mean": 13.8}, "ballistic_conductance_1e15_S_m2": {"(001)": 0.459, "(100)": 0.611, "(010)": 0.496, "(110)": 0.542, "(101)": 0.58, "(011)": 0.501, "(111)": 0.549, "mean over all planes": 0.544}, "area_of_both_spins_per_A2": 22.2, "mean_speed_1e5_m_s": 8.41, "states_per_eV_and_atom": 0.25}, "PBEsol": {"rho_lambda_1e-16_ohm_m2": {"along a": 11.1, "along b": 15.0, "along c": 16.3, "mean": 13.8}, "ballistic_conductance_1e15_S_m2": {"(001)": 0.464, "(100)": 0.604, "(010)": 0.503, "(110)": 0.547, "(101)": 0.579, "(011)": 0.507, "(111)": 0.553, "mean over all planes": 0.545}, "area_of_both_spins_per_A2": 22.2, "mean_speed_1e5_m_s": 8.06, "states_per_eV_and_atom": 0.257}, "RPBE": {"rho_lambda_1e-16_ohm_m2": {"along a": 11.3, "along b": 15.1, "along c": 17.1, "mean": 14.0}, "ballistic_conductance_1e15_S_m2": {"(001)": 0.448, "(100)": 0.596, "(010)": 0.493, "(110)": 0.54, "(101)": 0.565, "(011)": 0.496, "(111)": 0.544, "mean over all planes": 0.534}, "area_of_both_spins_per_A2": 21.8, "mean_speed_1e5_m_s": 7.68, "states_per_eV_and_atom": 0.28}, "r²SCAN with spin–orbit coupling": {"rho_lambda_1e-16_ohm_m2": {"along a": 11.0, "along b": 15.5, "along c": 16.5, "mean": 13.9}, "ballistic_conductance_1e15_S_m2": {"(001)": 0.456, "(100)": 0.609, "(010)": 0.487, "(110)": 0.538, "(101)": 0.578, "(011)": 0.495, "(111)": 0.545, "mean over all planes": 0.54}, "area_of_both_spins_per_A2": 22.0, "mean_speed_1e5_m_s": 8.35, "states_per_eV_and_atom": 0.251}, "LAK": {"rho_lambda_1e-16_ohm_m2": {"along a": 10.8, "along b": 15.3, "along c": 16.3, "mean": 13.7}, "ballistic_conductance_1e15_S_m2": {"(001)": 0.462, "(100)": 0.619, "(010)": 0.498, "(110)": 0.544, "(101)": 0.587, "(011)": 0.504, "(111)": 0.552, "mean over all planes": 0.549}, "area_of_both_spins_per_A2": 22.4, "mean_speed_1e5_m_s": 8.49, "states_per_eV_and_atom": 0.25}, "TASK": {"rho_lambda_1e-16_ohm_m2": {"along a": 10.6, "along b": 15.2, "along c": 16.4, "mean": 13.6}, "ballistic_conductance_1e15_S_m2": {"(001)": 0.462, "(100)": 0.629, "(010)": 0.501, "(110)": 0.548, "(101)": 0.592, "(011)": 0.508, "(111)": 0.555, "mean over all planes": 0.553}, "area_of_both_spins_per_A2": 22.5, "mean_speed_1e5_m_s": 9.12, "states_per_eV_and_atom": 0.235}, "HSE06": {"rho_lambda_1e-16_ohm_m2": {"along a": 10.9, "along b": 14.9, "along c": 16.6, "mean": 13.7}, "ballistic_conductance_1e15_S_m2": {"(001)": 0.455, "(100)": 0.613, "(010)": 0.505, "(110)": 0.55, "(101)": 0.582, "(011)": 0.509, "(111)": 0.556, "mean over all planes": 0.547}, "area_of_both_spins_per_A2": 22.3, "mean_speed_1e5_m_s": 9.78, "states_per_eV_and_atom": 0.216}}, "mean_rho_lambda": {"range_across_methods_as_percent_of_their_mean": 3.4, "over_copper's_in_the_same_functional": {"r²SCAN": 2.1, "PBEsol": 2.11, "RPBE": 2.03, "r²SCAN with spin–orbit coupling": 2.11, "LAK": 2.07, "TASK": 2.07, "HSE06": 2.08}}, "sheets_in_r²SCAN_at_0_K_with_at_least_1_percent_of_the_area": [{"copies": 1, "form": "open", "percent_of_the_area": 49.0, "mean_speed_1e5_m_s": 8.92}, {"copies": 2, "form": "closed, around electrons", "percent_of_the_area": 51.0, "mean_speed_1e5_m_s": 7.87}], "percent_of_the_projected_states_within_0.1_eV_of_the_Fermi_level_in_r²SCAN": {"Si s": 12, "Si p": 46, "Si d": 1, "Pd s": 2, "Pd p": 3, "Pd d": 37}, "run_times": ["r²SCAN relaxation of the crystal, with a search for lower electronic states, in the DFT code (8 atoms): 118 s on 16 vCPUs (AMD EPYC).", "PBEsol relaxation of the crystal, with a search for lower electronic states, in the DFT code (8 atoms): 62 s on 32 vCPUs (AMD EPYC).", "RPBE relaxation of the crystal, with a search for lower electronic states, in the DFT code (8 atoms): 80 s on 32 vCPUs (AMD EPYC).", "r²SCAN Fermi surface, in the DFT code (8 atoms): 34 s on 16 vCPUs (AMD EPYC).", "PBEsol Fermi surface, in the DFT code (8 atoms): 18 s on 16 vCPUs (AMD EPYC).", "RPBE Fermi surface, in the DFT code (8 atoms): 17 s on 16 vCPUs (AMD EPYC).", "r²SCAN with spin–orbit coupling Fermi surface, in the DFT code (8 atoms): 65 s on 16 vCPUs (AMD EPYC).", "LAK Fermi surface, in the DFT code (8 atoms): 29 s on 16 vCPUs (AMD EPYC).", "TASK Fermi surface, in the DFT code (8 atoms): 29 s on 16 vCPUs (AMD EPYC).", "HSE06 Fermi surface, in the DFT code (8 atoms): 60 s on 16 vCPUs (AMD EPYC)."]}